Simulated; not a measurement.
{"formula": "YMg9Cu2", "space_group": "I4_1/amd", "property": "Bader charges", "method": {"name": "r²SCAN, with Bader's analysis of the density", "program": "our DFT code", "known_error": "In our tests on over 100 crystals, our DFT code's and VASP's mean charges of an element differed by 0.01 e in the median, and by about 0.3 e at most, in perchlorates, where our DFT code's match a calculation with all the electrons."}, "notes": ["A Bader charge is not an oxidation state: in a salt it's usually smaller, and in an alloy it also counts how the atoms share the space.", "Our own script averages the atoms' charges, and gives any maximum of the density on a bond between two like atoms of a non-metal or metalloid to those atoms.", "Electrons between the atoms, as in an electride, count as an atom's unless the density has a maximum there."], "caution": "Some of these results are doubtful; see the notes after them.", "structure": {"origin_choice": 2, "cell": {"a": 11.672, "c": 7.393}, "sites": [["Y", "4a", 0, 0.75, 0.125], ["Mg", "4b", 0, 0.25, 0.375], ["Mg", "32i", 0.1218, 0.0535, 0.1859], ["Cu", "8d", 0, 0, 0.5]], "relaxed_in": "r²SCAN", "starting_structure": "a guess, made by putting other elements into a known structure and scaling its cell"}, "values": {"mean_charges_e": {"Y": 1.39, "Mg": null, "Cu": -4.37}, "mean_basin_volumes_Å3": {"Y": 23.3, "Mg": 11.6, "Cu": 53.0}, "electrons_outside_the_atoms_per_formula_unit": null}, "ground_state": {"method": "r²SCAN", "program": "our DFT code", "energy_above_hull_meV_per_atom": 54, "magnetic_order": "none"}, "notes_on_the_results": {"notes": ["The density has maxima away from the nuclei, whose 1.88 electrons per formula unit belong to no atom.", "Some are so faint that a small change of the density could remove them. Mg has +1.02 e with them and about +0.82 without, so its charge is not settled.", "The basins leave out 7% of the cell, where the density is under 0.001 electrons per bohr³ or belongs to no atom."]}, "run_times": {"this_property": ["Our DFT code, r²SCAN single point with Bader charges (24 atoms, 180 k-points): 47 s on 16 vCPUs (Intel Xeon)."]}}